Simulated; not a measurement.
{"reaction": "MoO2Cl2 + SiH2 → MoO2(SiH2Cl)Cl", "what": "Insertion in the gas: SiH2 inserts into the Mo–Cl bond.", "about": "One reaction of two uncharged molecules in the gas. The first is a precursor for atomic layer or chemical vapour deposition, a fragment of one or the product of its earlier exchanges, and the other a co-reactant, etchant, by-product or radical that it may meet. Such reactions run where doses overlap, and are only analogues of those on a surface. The reaction was listed by rule, so the same pair may react faster in another way, and its molecules may never have been made. Each is taken as a monomer, though some, such as BH3 and many of Al's, dimerise. Formulas show which atoms are joined, and no multiple bonds.", "method": {"program": "PySCF 2.15.1, in Gaussian basis sets with density fitting. Elements beyond Kr have scalar-relativistic core potentials, and lighter ones no relativity.", "search": "The learned potential OrbMol-v2 searched each molecule's shapes, conformers and spins. It sought the path from random guesses with the bonds half made, and by drawing the free molecules together, and followed each saddle down on both sides. Isomers of one complex are taken to interconvert freely.", "structures": "The lowest few forms of each molecule and the lowest path's saddles were relaxed in ωB97X-D3(BJ), in def2-TZVP with def2-SVP on C and H. So were that path's intermediates, and the reactants' complex and the deepest one where the potential binds them by over 34 kJ/mol, in one whole spin. That functional also gave the harmonic vibrations (by finite differences), the dipoles, the Mayer bond orders and the Hirshfeld charges, whose free atoms are spherical, spin-restricted Hartree–Fock ones.", "energies": "Single points on those structures in def2-TZVPD, with no counterpoise correction. ωB97M-V is the main method, and each molecule has the spin that is lowest in it. Open shells are unrestricted, and so is a singlet saddle, pair's complex or molecule with a partly filled d shell, where ωB97X-D3(BJ) finds that lower. Those states were tested for stability only in that functional, from which the others start. The d⁰ molecules of Cr, Ru and Os were tested too, unless a doubt says otherwise, but are taken as open shells only where all four functionals prefer that by 8 kJ/mol or more, since exact exchange favours it. Other singlet molecules are restricted and untested. r²SCAN has no exact exchange, and usually puts barriers too low. Spin–orbit coupling is left out, but for the levels of free O, OH and halogen atoms, which are from separate first-order PBE0 runs in our DFT code.", "CCSD(T)": "On restricted Hartree–Fock orbitals with a frozen core, in def2-TZVPP, plus MP2's change on going to def2-QZVPP. It isn't extrapolated to a complete basis. Transition metals' outer s and p shells, and the d shells of Ga to Br and In to I, are correlated in these valence bases with no counterpoise correction, which overbinds their saddles and complexes (by up to 26 kJ/mol, or 39%, in a few tests in MP2).", "thermal_terms": "Ideal gases at 1 bar, of rigid rotors with unscaled harmonic vibrations, each in one conformer. The entropy of modes under about 100 cm⁻¹ is damped by Grimme's formula. All the methods share these terms.", "rates": "Transition-state theory from the free reactants over each saddle, with Eckart's tunnelling. That is in series with their meeting, as hard spheres 5 Å across, and with the products' parting, by detailed balance with such a meeting (or for a single product, with its falling apart at kT/h). They're forward rates, in the limit of high pressure, with any complex in a steady state. An error of 10 kJ/mol changes one eightfold at 300 °C. The shared entropies' error can be tenfold too, and isn't in the spread."}, "known_errors": ["Against measurements on small molecules, ωB97M-V missed three of our five marks. Its reaction enthalpies are off by 7 kJ/mol on average (8%) in 27 cases with no transition metal, which passed, and by 20 (24%) in 14 with one, which missed. Its 16 rates of abstraction are off threefold on average, which passed. Its 12 other rates are off twentyfold, and their changes between like cases by 106%, which missed. The worst are its only two of transition metals: Ti(NMe2)4 with NH3 is ten million times too slow, for no known reason, and Fe(CO)4 with H2, which changes spin, 20,000 times too fast. Its 20 activation energies are off by 7 kJ/mol (42%), which missed. In that order CCSD(T), which lacks that Ti case, is off by 6%, 16%, elevenfold, eightfold and 21%. Four more cases have no calculated rate. Nearly all the rates are of silanes and germanes, and none is of Mo, W, Ru, Rh or Ir, nor of an exchange between centres, a silylation, an addition to an oxo or a transfer of O.", "In 47 random cases with a rate, most of them small, a separate search from other random starts gave one over ten times higher in 1 (2%), by 300,000 times, and over ten times lower in 2.", "DFT refines only the potential's lowest saddle for a stage, unless that fails. "], "molecules": {"MoO2Cl2": {"spin": "singlet", "reacting_bonds": ["Mo–Cl 2.24 Å, order 1.00"], "charges_e": ["Mo +0.89"], "dipole_D": 1.02, "symmetry_number": 2}, "SiH2": {"spin": "singlet", "dipole_D": 0.27, "symmetry_number": 2}, "MoO2(SiH2Cl)Cl": {"spin": "singlet", "reacting_bonds": ["Mo–Si 2.54 Å, order 0.91", "Si–Cl 2.06 Å, order 1.13"], "charges_e": ["Mo +0.78", "Si +0.21"], "dipole_D": 1.44, "symmetry_number": 1}}, "the_parted_bond_in_the_product": "Mo–Cl 3.63 Å, order 0.05", "reaction_enthalpy_at_298_K_kJ_mol": {"ωB97M-V": -201.5, "PW6B95-D3(BJ)": -207.7, "PBE0-D3(BJ)": -217.3, "r²SCAN-D4": -211.9, "CCSD(T)": -198.8, "range": "18.5 kJ/mol, 9% of their mean size", "signs": "agree"}, "of_which_zero_point_kJ_mol": 15.2, "reaction_entropy_at_298_K_J_mol_K": -139.3, "ωB97M-V_reaction_free_energy_at_1_bar_kJ_mol": {"100 °C": -148.7, "200 °C": -133.7, "300 °C": -118.6, "400 °C": -103.5}, "paths": [{"whole_spin": "singlet", "tries": 64, "path": "The lowest found. A lower one may exist.", "stages": [{"no_saddle_in_DFT": "On the potential the free reactants can fall together into the product with no barrier. ωB97X-D3(BJ) single points at 23 places on that approach, from +0 to -238 kJ/mol over those molecules in their lowest spins, rise by 7 kJ/mol, so there may be a barrier of up to about that, but a search from their top found no saddle of this reaction."}]}], "rates": {"no_saddle": "The methods enter only by the reaction's free energy, so their agreement says nothing of the rate's error.", "°C": [100, 200, 300, 400], "log10_rate_constant_cm3_per_molecule_and_s": {"hard spheres": [-9.4, -9.3, -9.3, -9.2]}, "ωB97M-V_log10_chance_per_collision": [0.0, 0.0, 0.0, 0.0], "ωB97M-V_limited_at_300_°C_by": "the reactants' meeting, so this is only a ceiling, and the need to line up can make the real rate far lower"}, "doubts": ["A single product has to lose its energy in collisions, so at a reactor's low pressure the rate can be far lower, or the product may fall apart in another way.", "Some of these results are doubtful; see the notes after them."], "notes_on_the_results": {"doubts": ["In ωB97X-D3(BJ) MoO2(SiH2Cl)Cl has a singlet form at least 34 kJ/mol lower, in which a new O–Si bond has formed, so it may not last.", "A stage of the singlet path has no saddle in DFT, and its rate takes that stage to be no bottleneck."]}, "run_times": ["search over shapes, conformers and spins, with the learned potential OrbMol-v2, 3 runs (3 to 8 atoms): 13 to 30 s each on 4 vCPUs (AMD EPYC, Intel Xeon).", "ωB97X-D3(BJ) relaxations and vibrations, and single points in four functionals, in PySCF, 2 runs (5 to 8 atoms): 182 to 697 s each on 8 vCPUs (AMD EPYC, Intel Xeon).", "ωB97X-D3(BJ) relaxations and vibrations, and single points in four functionals, in PySCF (3 atoms): 13 s on 4 vCPUs (AMD EPYC).", "search for a reaction's path, with the learned potential OrbMol-v2 (8 atoms): 118 s on 16 vCPUs (AMD EPYC).", "ωB97X-D3(BJ) single points along a path, and a saddle search from its top, in PySCF (8 atoms): 486 s on 8 vCPUs (AMD EPYC).", "ωB97X-D3(BJ) relaxation of a complex, in PySCF (8 atoms): 453 s on 8 vCPUs (AMD EPYC).", "CCSD(T) in a triple-zeta basis, and MP2 in that and a quadruple-zeta one, in PySCF (5 atoms): 304 s on 8 vCPUs (AMD EPYC).", "CCSD(T) in a triple-zeta basis, and MP2 in that and a quadruple-zeta one, in PySCF (3 atoms): 7 s on 4 vCPUs (AMD EPYC).", "CCSD(T) in a triple-zeta basis, and MP2 in that and a quadruple-zeta one, in PySCF (8 atoms): 603 s on 16 vCPUs (AMD EPYC)."]}